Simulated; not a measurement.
{"property": "how strain changes a point defect's energies", "host": "wurtzite AlN", "formula": "AlN", "defect": "an interstitial C", "symbol": "C_i", "method": "Plane-wave PAW DFT, in a supercell of 300 sites with one k-point at Γ, Gaussian smearing of 0.01 eV and no symmetry, at 0 K and without vibrations, dispersion or spin–orbit coupling. Each charge starts from its own lowest site, structure and spin, which a search of many sites, rebonded shapes and random moves had found in r²SCAN and HSE06, without strain. HSE06 relaxed the atoms to 0.005 eV/Å without strain, and to 0.01 at each strain of the series. DD-r²SCAN and r²SCAN each moved the atoms again, without strain. Each method has its own lattice and elastic constants, and its cutoff's middle is 510 eV in HSE06, 570 eV in DD-r²SCAN and 570 eV in r²SCAN. DD-r²SCAN is a dielectric-dependent global hybrid on r²SCAN, whose 23.6% of exact exchange is the inverse of r²SCAN's optical permittivity. G₀W₀ gives only the slope of the host's gap, on r²SCAN's orbitals and lattice and among 6×6×2 k-points, and warned that its gap or screening isn't converged. Each relaxed cell was searched for lower electronic states, with an open shell's net spin held. A strained one starts from the unstrained structure and magnetic order, so another form may come lower under strain. Dipoles come from the stress less the perfect supercell's, averaged over the defect's own symmetry. Charged formation energies have Kumagai and Oba's correction, with r²SCAN's static permittivity and its slope in the strain. Their dipoles take the band edge's own slope, in place of the program's estimated offset.", "known_error": "Against measurements, and as a share of their mean size, HSE06 missed the volumes of 12 dopants in Si, Ge, GaAs and diamond by 20% on average, the pressure shifts of 16 levels in Si, Ge, GaAs and InP by 19%, and the traceless dipoles of 6 defects in Si and diamond by 26%, with every clear sign right. Most of those levels' shifts are largely the band's own. No other host was checked, and so no oxide or nitride.", "definitions": "Strain and stress are positive in tension. The conventional cell's a lies along x and its b in the plane of x and y, and tensors are listed as xx, yy, zz, yz, xz and xy. The elastic dipole is minus the formation energy's slope in the strain, with the atoms' chemical potentials fixed. The relaxation volume is that energy's slope in the pressure, where 1 Å³ is 6.24 meV/GPa. It's the crystal's change of volume at a fixed number of sites. An atom's listed neighbours are only its nearest, and may leave out bonds that are over about a tenth longer. A charged defect's values depend on where its electrons go, and have the Fermi level tied to the valence band's top unless they name the conduction band. Where a strain splits either edge, dipoles and slopes take its mean, while the series takes the highest valence state and the lowest conduction one. Under biaxial strain the crystal is a film on the named plane with a free face, and under uniaxial stress a bar along the named direction with free sides, both by linear elasticity. Slopes are for the printed orientation under each equivalent plane or direction. The series takes at each sign the one that lowers the energy most, as if the defect could turn. Each charge is oriented and turned by itself, so the difference of two charges' printed slopes needn't be a level's. The values hold only for the printed form and its copies under the host's symmetry. Any form on an unlike site or along an unlike bond (basal instead of along c, or the reverse) wasn't strained, though it can lie close in energy and have slopes of the other sign.", "notes": ["At the charge 0: Another spin lay close in the search, so the spin is uncertain.", "By the search it can also take the charge -2, -1 and +4, at which it wasn't strained."], "host_crystal": {"space_group": "P6_3mc", "a_b_c_Å": {"HSE06": [3.105, 3.105, 4.968], "DD-r²SCAN": [3.094, 3.094, 4.951], "r²SCAN": [3.107, 3.107, 4.979]}, "volume_per_atom_Å3": {"HSE06": 10.37, "DD-r²SCAN": 10.26, "r²SCAN": 10.41}, "bulk_modulus_GPa": {"HSE06": 212, "DD-r²SCAN": 220, "r²SCAN": 210}, "elastic_constants_in_HSE06_GPa": {"C11": 406, "C12": 140, "C13": 110, "C33": 381, "C44": 123, "C66": 133}, "band_gap_eV": {"HSE06": 5.62, "DD-r²SCAN": 6.79, "r²SCAN": 4.91}, "gap_under_pressure_meV_per_GPa": {"HSE06": 43.7, "DD-r²SCAN": 43.8, "r²SCAN": 42.1, "G₀W₀": 47.5}, "dipole_to_add_per_unit_charge_for_the_conduction_band_in_HSE06_eV": [12.2, 12.2, 4.4, 0.0, 0.0, 0.0]}, "states": [{"charge": 2, "net_spin_μB": 0, "structure_in_HSE06": {"point_group_within_0.1_Å": "3m", "in_words": "One C lies between the sites, with 1 N at 1.17 Å and 1 Al at 1.94 Å. The host's other largest moves are Al by 0.77 Å, N by 0.45 Å, Al by 0.34 Å and Al by 0.34 Å.", "nearest_atoms_Å": ["C 0.00 0.00 0.00", "N 0.00 0.00 1.17", "Al 0.00 0.00 -1.94", "Al 0.00 -2.09 1.47", "Al -1.81 1.04 1.47"]}, "Bader_charges_and_volumes_in_HSE06": "C +0.76 e and 8.7 Å³; the perfect host's Al +2.48 e and 3.7 Å³; the perfect host's N -2.48 e and 17.0 Å³", "elastic_dipole_eV": {"HSE06": [8.5, 8.5, 30.6, 0.0, 0.0, 0.0], "DD-r²SCAN": [8.6, 8.6, 31.4, 0.0, 0.0, 0.0], "r²SCAN": [8.4, 8.4, 30.6, 0.0, 0.0, 0.0]}, "relaxation_volume_Å3": {"HSE06": 12.7, "DD-r²SCAN": 12.5, "r²SCAN": 12.8}, "relaxation_volume_with_the_Fermi_level_at_the_conduction_band_Å3": {"HSE06": 26.7, "DD-r²SCAN": 26.5, "r²SCAN": 26.3}, "slopes_of_the_formation_energy": {"meV_per_%_of_biaxial_strain": {"(0 0 1)": {"HSE06": 7, "DD-r²SCAN": 5, "r²SCAN": 1}}, "meV_per_%_of_strain_under_uniaxial_stress": {"[1 0 0], [1 1 0], [0 1 0]": {"HSE06": 3, "DD-r²SCAN": 2, "r²SCAN": 0}}}}, {"charge": 1, "net_spin_μB": 1, "structure_in_HSE06": {"point_group_within_0.04_Å": "m", "in_words": "One C has 1 N at 1.23 Å and 2 Al at 1.96 Å, and lies 0.56 Å from a site of N, which in the perfect crystal has 4 neighbours at a mean 1.89 Å. One N has 1 C at 1.23 Å and 2 Al at 1.90 to 1.91 Å, and lies 0.67 Å from a site of N, which in the perfect crystal has 4 neighbours at a mean 1.89 Å. The host's other largest moves are Al by 0.43 Å, Al by 0.36 Å and Al by 0.36 Å. The largest moments, in μB, are 0.40 on N and 0.26 on C.", "nearest_atoms_Å": ["C 0.42 0.24 0.38", "N -0.42 -0.24 -0.38", "Al -0.07 -0.04 -2.25", "Al -1.79 -1.03 0.68", "Al 0.06 2.12 0.81", "Al 1.86 -1.01 0.81"]}, "Bader_charges_and_volumes_in_HSE06": "C -0.10 e and 10.7 Å³; N -1.73 e and 12.8 Å³", "elastic_dipole_eV": {"HSE06": [15.3, 13.1, 23.0, 1.9, 3.3, 1.9], "DD-r²SCAN": [15.8, 13.6, 23.7, 2.0, 3.5, 1.9], "r²SCAN": [15.3, 13.2, 23.1, 2.0, 3.4, 1.9]}, "relaxation_volume_Å3": {"HSE06": 13.3, "DD-r²SCAN": 13.1, "r²SCAN": 13.4}, "relaxation_volume_with_the_Fermi_level_at_the_conduction_band_Å3": {"HSE06": 20.2, "DD-r²SCAN": 20.2, "r²SCAN": 20.2}, "slopes_of_the_formation_energy": {"meV_per_%_of_biaxial_strain": {"(0 0 1)": {"HSE06": -151, "DD-r²SCAN": -160, "r²SCAN": -157}}, "meV_per_%_of_strain_under_uniaxial_stress": {"[1 0 0], [1 1 0]": {"HSE06": -67, "DD-r²SCAN": -71, "r²SCAN": -70}, "[0 1 0]": {"HSE06": -26, "DD-r²SCAN": -28, "r²SCAN": -29}}}}, {"charge": 0, "net_spin_μB": 2, "structure_in_HSE06": {"point_group_within_0.04_Å": "m", "in_words": "One C has 1 N at 1.30 Å and 2 Al at 1.91 Å, and lies 0.57 Å from a site of N, which in the perfect crystal has 4 neighbours at a mean 1.89 Å. One N has 1 C at 1.30 Å and 2 Al at 1.81 to 1.85 Å, and lies 0.74 Å from a site of N, which in the perfect crystal has 4 neighbours at a mean 1.89 Å. The host's other largest moves are Al by 0.39 Å. The largest moments, in μB, are 0.66 on C, 0.59 on N, 0.11 on Al and 0.11 on Al.", "nearest_atoms_Å": ["C 0.35 0.20 0.51", "N -0.35 -0.20 -0.51", "Al 0.02 0.01 -2.26", "Al -1.63 -0.94 0.61", "Al 0.14 2.09 0.76", "Al 1.88 -0.92 0.76"]}, "Bader_charges_and_volumes_in_HSE06": "C -0.78 e and 12.4 Å³; N -1.75 e and 12.5 Å³", "elastic_dipole_eV": {"HSE06": [18.3, 16.0, 17.5, 1.8, 3.2, 2.0], "DD-r²SCAN": [19.1, 16.7, 18.0, 2.0, 3.5, 2.1], "r²SCAN": [18.3, 16.0, 17.3, 1.9, 3.3, 2.0]}, "relaxation_volume_Å3": {"HSE06": 13.1, "DD-r²SCAN": 13.0, "r²SCAN": 13.2}, "slopes_of_the_formation_energy": {"meV_per_%_of_biaxial_strain": {"(0 0 1)": {"HSE06": -243, "DD-r²SCAN": -256, "r²SCAN": -248}}, "meV_per_%_of_strain_under_uniaxial_stress": {"[1 0 0], [1 1 0]": {"HSE06": -101, "DD-r²SCAN": -106, "r²SCAN": -103}, "[0 1 0]": {"HSE06": -56, "DD-r²SCAN": -61, "r²SCAN": -59}}}}], "levels": [{"transition": "(+2/+1)", "above_the_valence_band_eV": {"HSE06": 2.11, "DD-r²SCAN": 2.55, "r²SCAN": 1.52}, "growth_of_its_distance_from_the_valence_band_meV_per_GPa": {"HSE06": 3, "DD-r²SCAN": 4, "r²SCAN": 4}, "growth_of_its_distance_from_the_conduction_band_meV_per_GPa": {"HSE06": 40, "DD-r²SCAN": 40, "r²SCAN": 38}}, {"transition": "(+1/0)", "above_the_valence_band_eV": {"HSE06": 2.8, "DD-r²SCAN": 3.23, "r²SCAN": 2.21}, "growth_of_its_distance_from_the_valence_band_meV_per_GPa": {"HSE06": -1, "DD-r²SCAN": -1, "r²SCAN": -2}, "growth_of_its_distance_from_the_conduction_band_meV_per_GPa": {"HSE06": 45, "DD-r²SCAN": 45, "r²SCAN": 44}}], "agreement_of_the_methods": "Each of the defect's volumes and slopes has 3 methods. Of the 13 that aren't close to zero, they agree on every sign, and their range is a median 5% of the largest size.", "series_in_HSE06": {"hydrostatic_pressure": {"volume_change_%": [-1.5, 0.0, 1.5], "pressure_GPa": [3.27, 0.0, -3.08], "band_gap_eV": [5.761, 5.623, 5.485], "charge_+2": {"change_in_formation_energy_meV": [254, 0, -249], "the_same_at_the_conduction_band_meV": [531, 0, -524], "mean_distance_from_C_to_its_1_nearest_N_Å": [1.174, 1.174, 1.174]}, "charge_+1": {"change_in_formation_energy_meV": [266, 0, -259], "the_same_at_the_conduction_band_meV": [405, 0, -396], "mean_distance_from_C_to_its_1_nearest_N_Å": [1.229, 1.231, 1.232]}, "charge_0": {"change_in_formation_energy_meV": [262, 0, -257], "mean_distance_from_C_to_its_1_nearest_N_Å": [1.299, 1.302, 1.304]}, "(+2/+1)_above_the_valence_band_eV": [2.122, 2.11, 2.1], "(+1/0)_above_the_valence_band_eV": [2.798, 2.803, 2.805]}, "biaxial_strain_on_(0 0 1)": {"strain_%": [-2.0, -1.0, 0.0, 1.0, 2.0], "stress_GPa": [-10.51, -5.05, 0.0, 4.65, 8.92], "volume_change_per_unit_strain": 1.42, "band_gap_eV": [6.014, 5.84, 5.623, 5.405, 5.189], "rise_of_the_valence_top_beyond_its_mean_slope_meV": [28, -2, 0, -4, -15], "charge_+2": {"change_in_formation_energy_meV": [14, -20, 0, -5, -36], "the_same_at_the_conduction_band_meV": [796, 415, 0, -440, -903], "mean_distance_from_C_to_its_1_nearest_N_Å": [1.174, 1.174, 1.174, 1.174, 1.173]}, "charge_+1": {"change_in_formation_energy_meV": [288, 138, 0, -164, -354], "the_same_at_the_conduction_band_meV": [680, 356, 0, -382, -787], "mean_distance_from_C_to_its_1_nearest_N_Å": [1.226, 1.229, 1.231, 1.232, 1.232]}, "charge_0": {"change_in_formation_energy_meV": [395, 219, 0, -260, -540], "mean_distance_from_C_to_its_1_nearest_N_Å": [1.289, 1.295, 1.302, 1.305, 1.307]}, "(+2/+1)_above_the_valence_band_eV": [2.385, 2.268, 2.11, 1.95, 1.792], "(+1/0)_above_the_valence_band_eV": [2.909, 2.883, 2.803, 2.707, 2.616]}, "uniaxial_stress_along_[1 0 0]_unless_another_is_named": {"strain_%": [-1.0, 0.0, 1.0], "stress_GPa": [-3.53, 0.0, 3.35], "volume_change_per_unit_strain": 0.51, "band_gap_eV": [5.698, 5.623, 5.544], "charge_+2": {"change_in_formation_energy_meV": [-7, 0, -1], "the_same_at_the_conduction_band_meV": [144, 0, -159], "mean_distance_from_C_to_its_1_nearest_N_Å": [1.174, 1.174, 1.174]}, "charge_+1": {"direction": ["[0 1 0]", null, "[1 0 0]"], "change_in_formation_energy_meV": [24, 0, -75], "the_same_at_the_conduction_band_meV": [99, 0, -154], "mean_distance_from_C_to_its_1_nearest_N_Å": [1.23, 1.231, 1.231]}, "charge_0": {"direction": ["[0 1 0]", null, "[1 0 0]"], "change_in_formation_energy_meV": [53, 0, -108], "mean_distance_from_C_to_its_1_nearest_N_Å": [1.299, 1.302, 1.303]}, "(+2/+1)_above_the_valence_band_eV": [2.14, 2.11, 2.036], "(+1/0)_above_the_valence_band_eV": [2.832, 2.803, 2.77]}}, "run_times": ["HSE06 relaxation and search for lower states of the perfect supercell, in the DFT code (300 atoms): 30 s on one H100.", "HSE06 relaxation and search for lower states, in the DFT code, 3 runs (301 atoms): 36 to 39 s each on one H200.", "HSE06 relaxations and searches for lower states under strain of the perfect supercell, in the DFT code, 4 runs (300 atoms): 50 to 97 s each on one H200.", "HSE06 relaxations and searches for lower states under strain, in the DFT code, 3 runs (301 atoms): 193 to 222 s each on one H200.", "DD-r²SCAN relaxation and search for lower states of the perfect supercell, in the DFT code (300 atoms): 43 s on one H200.", "DD-r²SCAN relaxation and search for lower states, in the DFT code, 3 runs (301 atoms): 53 to 56 s each on one H200.", "r²SCAN relaxation and search for lower states of the perfect supercell, in the DFT code (300 atoms): 66 s on 16 vCPUs (AMD EPYC).", "r²SCAN relaxation and search for lower states, in the DFT code, 3 runs (301 atoms): 123 to 335 s each on 16 vCPUs (AMD EPYC)."]}